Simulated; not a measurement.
{"material": "P4₂/nmc HfO₂(101) on P-3m1 SrZn₂P₂(0001)", "family": "junctions of semiconductors and insulators", "design": {"substrate": "SrZn2P2", "film": "HfO2 P4_2/nmc", "fit": 1}, "method": "One abrupt interface between two stoichiometric slabs in vacuum, at 0 K, with the film strained to the substrate. Indices are on the axes of each space group's standard setting. Each crystal was relaxed beforehand in r²SCAN+rVV10 in VASP. The learned potential PET-MAD ranked its faces and endings, and with D3 chose the arrangement, and but for magnetic metals and some other magnets set the film's thinning and inner displacements and each slab's far face, which DFT holds as they are. r²SCAN+rVV10 in our DFT code (PAW, 480 eV, dipole correction) relaxed up to 6 Å on each side of the interface, and the same atoms of each slab alone, for up to three pairs of endings. The values are those of the pair with the highest work of separation less the cost of its two cuts, which is the potential's less what the bare slabs gain in DFT. Band edges are those of the unstrained bulk crystals in HSE06, plus any spin–orbit shift from r²SCAN in VASP, lined up by the atoms' potentials in each slab's middle, and followed to the interface along any field there.", "check_against_measurements": {"summary": "The valence offsets were compared with published measurements on 103 pairs, whatever face was measured, and the conduction offsets on 40, many of them derived from measured gaps. They were 0.91 and 0.93 eV off (root mean square). Half of the valence offsets were within 0.38 eV, but 19 missed by over 1 eV, and the worst by 3.9 eV. Sorted afterwards, those with a face that is said to be made neutral by a partly filled plane, or with a warning of a field, did no better than predicting no change, and those with a gap of over 6 eV were about 1.2 eV off. The work and the dipole are unchecked. About a fifth of the library was added after this comparison: most of its magnets, ordered alloys and semimetals, every crystal of over 24 atoms, and those with Pr, Nd or a noble gas.", "properties": {"valence offset": {"bar": "missed, with a mean error in a change of 0.92 eV, against a bar of 0.35 and 1.76 for predicting no change", "least_change_taken_as_resolved": "0.95 eV"}, "conduction offset": {"bar": "missed, with a mean error in a change of 0.70 eV, against a bar of 0.35 and 1.42 for predicting no change", "least_change_taken_as_resolved": "0.95 eV"}}}, "warnings": ["Nothing tests how far the two crystals would react in time, or whether this interface could be grown. Other faces, endings or oxygen contents can give very different values."], "substrate": {"formula": "SrZn2P2", "space_group": "P-3m1", "lattice_lengths_A": [4.068, 4.068, 7.079], "face": "(0001)", "cells_in_the_ending": 1, "outer_planes_before_relaxing": "Zn, P at 0.7 Å, Sr at 2.6 Å", "on_the_relaxed_bare_face": "each element's outermost atom lies at a depth of 0.0 Å for Zn, 0.3 Å for P and 2.4 Å for Sr", "hse06_gap_eV": 1.45, "r2scan_rvv10_gap_without_spin_orbit_coupling_eV": 1.05, "spin_orbit_coupling_included": true, "bare_ionisation_energy_eV": 5.01, "bare_electron_affinity_eV": 3.56}, "film": {"formula": "HfO2", "space_group": "P4_2/nmc", "lattice_lengths_A": [3.564, 3.564, 5.152], "face": "(101)", "cells_in_the_ending": 1, "outer_planes_before_relaxing": "O₂, Hf₂ at 0.9 Å, O₂ at 1.6 Å, O₂ at 3.1 Å", "on_the_relaxed_bare_face": "each element's outermost atom lies at a depth of 0.0 Å for O and 0.9 Å for Hf", "note": "The lattice lengths are the unstrained crystal's, and the bare levels the strained film's.", "hse06_gap_eV": 6.3, "r2scan_rvv10_gap_without_spin_orbit_coupling_eV": 5.16, "spin_orbit_coupling_included": true, "bare_ionisation_energy_eV": 8.44, "bare_electron_affinity_eV": 2.14}, "fit": "2 cells of HfO₂(101) on 3 of SrZn₂P₂(0001), with [1-1-1] along [1-100], in 43.0 Å² and 144 atoms; the film is strained by −1.2% and −2.6% in the plane and +3.5% along its normal", "values": {"valence_offset_eV": -3.9, "conduction_offset_eV": 0.96, "work_of_separation_J_per_m2": 0.78, "shortest_distance_across_A": 2.04, "interface_dipole_eV": -0.47, "alignment": "straddling (type I), with the lower conduction edge in SrZn₂P₂ and the higher valence edge in SrZn₂P₂"}, "standard_errors": {}, "definitions": {"valence_offset_eV": "The film's valence edge less the substrate's.", "conduction_offset_eV": "The film's conduction edge less the substrate's.", "work_of_separation_J_per_m2": "The energy to part the interface into two relaxed slabs, with the film still strained.", "shortest_distance_across_A": "The shortest distance between an atom of the substrate and one of the film.", "interface_dipole_eV": "How far joining raises the film's levels against the substrate's, from where a common vacuum level puts them."}, "search": ["the learned potential PET-MAD, with D3's dispersion, relaxed 32 placings, and has a work of separation of 0.84 J/m² for this one", "SrZn₂P₂ ends, before relaxing and in one cell of its face, in Zn, P at 0.7 Å, Sr at 2.6 Å", "HfO₂ ends, before relaxing and in one cell of its face, in O₂, Hf₂ at 0.9 Å, O₂ at 1.6 Å, O₂ at 3.1 Å"], "other_endings": [], "bonding": "shortest distance across 2.04 Å (O–Zn, the film's atom first); contacts within 1.17 times their covalent radii and 0.7 Å of both atoms' shortest: O–Zn 2.3 per nm² at 2.04 Å, Hf–P 2.3 per nm² at 2.87 Å", "structure": {"cell_A": [[0.0, 7.046, 0.0], [-6.102, -3.523, 0.0], [0.0, 0.0, 61.44]], "symbols": "Zn P Sr P Zn Zn P Sr P Zn Zn P Sr P Zn Zn P Sr P Zn Zn P Sr P Zn Zn P Sr P Zn Zn P Sr P Zn Zn P Sr P Zn Zn P Sr P Zn Zn P Sr P Zn Zn P Sr P Zn Zn P Sr P Zn O O Hf Hf O O O O Hf Hf O O O O Hf Hf O O O O Hf Hf O O O O Hf Hf O O O O Hf Hf O O O O Hf Hf O O O O Hf Hf O O O O Hf Hf O O O O Hf Hf O O O O Hf Hf O O O O Hf Hf O O O O Hf Hf O O O O Hf Hf O O", "substrate_atoms": 60, "positions_from_the_learned_potential_A": [[-2.04, 1.18, 6.6], [-4.07, 2.35, 6.94], [-4.07, 0.0, 9.01], [-2.03, 1.17, 10.94], [-4.07, 2.35, 11.61], [-2.03, 1.17, 13.45], [-4.07, 2.35, 14.12], [-4.07, 0.0, 16.07], [-2.03, 1.17, 18.02], [-4.07, 2.35, 18.69], [-2.03, 1.17, 20.53], [-4.07, 2.35, 21.2], [-4.07, 0.0, 23.15], [-2.03, 1.17, 25.1], [-4.07, 2.35, 25.77], [-2.03, 1.17, 27.61], [-4.07, 2.35, 28.26], [-4.04, 0.05, 30.24], [-2.03, 1.21, 32.29], [-4.14, 2.49, 32.75], [-4.07, -2.35, 6.6], [-0.0, 2.35, 6.94], [-0.0, 0.0, 9.01], [-4.07, -2.35, 10.94], [-0.0, 2.35, 11.61], [-4.07, -2.35, 13.45], [-0.0, 2.35, 14.12], [0.0, 0.0, 16.07], [-4.07, -2.35, 18.02], [-0.0, 2.35, 18.69], [-4.07, -2.35, 20.53], [-0.0, 2.35, 21.2], [0.0, 0.0, 23.15], [-4.07, -2.35, 25.1], [-0.0, 2.35, 25.77], [-4.07, -2.35, 27.61], [-6.1, -1.18, 28.26], [-0.05, -0.02, 30.25], [-4.06, 4.7, 31.9], [-5.99, -1.24, 32.69], [-0.0, 4.7, 6.6], [-2.04, -1.17, 6.94], [-2.04, 3.52, 9.01], [-0.0, 4.7, 10.94], [-2.03, 5.87, 11.61], [-0.0, 4.7, 13.45], [-2.03, 5.87, 14.12], [-2.03, 3.52, 16.07], [-0.0, 4.7, 18.02], [-2.03, 5.87, 18.69], [-0.0, 4.7, 20.53], [-2.03, 5.87, 21.2], [-2.03, 3.52, 23.15], [-0.0, 4.7, 25.1], [-2.03, 5.87, 25.77], [-0.0, 4.7, 27.61], [-2.04, 5.87, 28.25], [-2.01, 3.5, 30.24], [-6.08, 1.13, 32.33], [-2.1, 5.83, 32.73], [-3.84, 3.98, 54.84], [-3.95, 0.68, 54.67], [-2.86, -1.18, 53.94], [-5.94, 0.6, 53.95], [-4.82, -1.32, 53.28], [-5.0, 2.48, 53.07], [-5.86, 0.46, 51.87], [-2.99, -0.99, 51.63], [-4.95, 2.4, 51.01], [-4.93, -1.14, 50.95], [-3.84, 4.01, 50.36], [-4.03, 0.81, 50.08], [-4.87, -1.26, 48.86], [-5.08, 2.63, 48.55], [-3.98, 0.72, 48.02], [-3.95, 4.2, 47.88], [-5.9, 0.53, 47.35], [-3.06, -0.86, 47.04], [-3.88, 4.08, 45.82], [-4.09, 0.92, 45.52], [-2.99, -0.99, 44.98], [-6.01, 0.73, 44.84], [-4.91, -1.18, 44.31], [-2.07, 4.48, 44.0], [-5.94, 0.6, 42.79], [-3.1, -0.79, 42.48], [-5.05, 2.59, 41.95], [-5.03, -0.98, 41.81], [-3.93, 4.16, 41.28], [-4.14, 1.0, 40.97], [-4.95, -1.09, 39.72], [-2.18, 4.53, 39.38], [-4.12, 0.89, 38.92], [-4.08, 4.43, 38.73], [-6.06, 0.73, 38.43], [-3.09, -0.64, 37.89], [-3.99, 4.39, 36.65], [-4.44, 0.99, 36.36], [-3.28, -0.77, 35.83], [-0.15, 4.57, 35.21], [-5.13, -0.99, 34.86], [-2.11, 5.14, 34.63], [-0.79, 5.75, 54.84], [-0.9, 2.44, 54.67], [-5.91, -2.94, 53.94], [-2.89, 2.36, 53.95], [-1.77, 0.44, 53.28], [-1.94, 4.24, 53.07], [-2.81, 2.23, 51.87], [-6.04, -2.75, 51.63], [-1.9, 4.16, 51.01], [-1.88, 0.62, 50.95], [-0.79, 5.77, 50.36], [-0.98, 2.57, 50.08], [-1.82, 0.5, 48.86], [-2.03, 4.39, 48.55], [-0.93, 2.48, 48.02], [-0.9, 5.96, 47.88], [-2.85, 2.29, 47.35], [-0.01, 0.9, 47.04], [-0.83, 5.84, 45.82], [-1.04, 2.68, 45.52], [-6.04, -2.75, 44.98], [-2.96, 2.49, 44.84], [-1.86, 0.58, 44.31], [-5.12, 2.71, 44.0], [-2.89, 2.37, 42.79], [-0.05, 0.97, 42.48], [-2.0, 4.35, 41.95], [-1.97, 0.78, 41.81], [-0.88, 5.92, 41.28], [-1.08, 2.76, 40.97], [-1.9, 0.7, 39.72], [-5.15, 2.84, 39.35], [-1.07, 2.67, 38.95], [-1.0, 6.11, 38.66], [-2.96, 2.42, 38.03], [-0.15, 1.19, 37.83], [-0.71, 6.04, 36.62], [-1.19, 3.08, 36.12], [-0.08, 0.97, 35.82], [-3.21, 2.57, 35.92], [-2.08, 0.85, 35.37], [-4.97, 2.94, 34.76]], "relaxed_positions_A": [[-2.04, 1.18, 6.6], [-4.07, 2.35, 6.94], [-4.07, 0.0, 9.01], [-2.03, 1.17, 10.94], [-4.07, 2.35, 11.61], [-2.03, 1.17, 13.45], [-4.07, 2.35, 14.12], [-4.07, 0.0, 16.07], [-2.03, 1.17, 18.02], [-4.07, 2.35, 18.69], [-2.03, 1.17, 20.53], [-4.07, 2.35, 21.2], [-4.07, 0.0, 23.15], [-2.03, 1.17, 25.1], [-4.07, 2.35, 25.77], [-2.03, 1.17, 27.61], [-4.07, 2.35, 28.28], [-4.04, 0.03, 30.22], [-2.05, 1.2, 32.37], [-4.13, 2.47, 32.76], [-4.07, -2.35, 6.6], [-0.0, 2.35, 6.94], [-0.0, 0.0, 9.01], [-4.07, -2.35, 10.94], [0.0, 2.35, 11.61], [-4.07, -2.35, 13.45], [0.0, 2.35, 14.12], [0.0, 0.0, 16.07], [-4.07, -2.35, 18.02], [0.0, 2.35, 18.69], [-4.07, -2.35, 20.53], [0.0, 2.35, 21.2], [0.0, 0.0, 23.15], [-4.07, -2.35, 25.1], [0.0, 2.35, 25.77], [-4.07, -2.35, 27.61], [-6.1, -1.18, 28.28], [-0.04, -0.02, 30.22], [-4.07, 4.69, 31.96], [-6.01, -1.25, 32.68], [-0.0, 4.7, 6.6], [-2.04, -1.17, 6.94], [-2.04, 3.52, 9.01], [-0.0, 4.7, 10.94], [-2.03, 5.87, 11.61], [0.0, 4.7, 13.45], [-2.03, 5.87, 14.12], [-2.03, 3.52, 16.07], [0.0, 4.7, 18.02], [-2.03, 5.87, 18.69], [0.0, 4.7, 20.53], [-2.03, 5.87, 21.2], [-2.03, 3.52, 23.15], [0.0, 4.7, 25.1], [-2.03, 5.87, 25.77], [0.0, 4.7, 27.61], [-2.04, 5.87, 28.27], [-2.02, 3.5, 30.21], [-6.09, 1.12, 32.37], [-2.1, 5.82, 32.76], [-3.83, 4.0, 54.84], [-3.94, 0.7, 54.66], [-2.85, -1.16, 53.93], [-5.93, 0.62, 53.95], [-4.81, -1.3, 53.28], [-4.99, 2.5, 53.06], [-5.85, 0.48, 51.86], [-2.98, -0.97, 51.62], [-4.94, 2.42, 51.01], [-4.92, -1.13, 50.94], [-3.83, 4.02, 50.35], [-4.02, 0.82, 50.07], [-4.86, -1.24, 48.85], [-5.07, 2.65, 48.55], [-3.97, 0.74, 48.01], [-3.94, 4.22, 47.87], [-5.89, 0.55, 47.34], [-3.05, -0.84, 47.03], [-3.87, 4.09, 45.82], [-4.08, 0.94, 45.51], [-2.98, -0.97, 44.98], [-6.0, 0.74, 44.83], [-4.9, -1.16, 44.31], [-2.06, 4.49, 44.0], [-5.93, 0.62, 42.78], [-3.09, -0.77, 42.48], [-5.04, 2.6, 41.94], [-5.02, -0.97, 41.8], [-3.92, 4.17, 41.27], [-4.13, 1.02, 40.96], [-4.94, -1.07, 39.73], [-2.17, 4.55, 39.4], [-4.1, 0.9, 38.89], [-4.07, 4.44, 38.74], [-6.05, 0.75, 38.45], [-3.09, -0.63, 37.9], [-3.98, 4.39, 36.67], [-4.42, 1.02, 36.41], [-3.26, -0.77, 35.84], [-0.13, 4.57, 35.23], [-5.12, -0.96, 34.91], [-2.11, 5.12, 34.67], [-0.78, 5.76, 54.84], [-0.89, 2.46, 54.66], [-5.9, -2.92, 53.93], [-2.88, 2.38, 53.95], [-1.76, 0.46, 53.28], [-1.93, 4.26, 53.06], [-2.8, 2.24, 51.86], [-6.03, -2.73, 51.62], [-1.89, 4.18, 51.01], [-1.87, 0.64, 50.94], [-0.78, 5.78, 50.35], [-0.97, 2.59, 50.07], [-1.8, 0.52, 48.85], [-2.02, 4.41, 48.55], [-0.92, 2.5, 48.01], [-0.89, 5.98, 47.87], [-2.84, 2.31, 47.34], [0.0, 0.92, 47.03], [-0.82, 5.85, 45.82], [-1.03, 2.7, 45.51], [-6.03, -2.73, 44.98], [-2.95, 2.51, 44.83], [-1.85, 0.6, 44.31], [-5.11, 2.73, 44.0], [-2.88, 2.38, 42.78], [-0.04, 0.99, 42.48], [-1.99, 4.36, 41.94], [-1.96, 0.8, 41.8], [-0.87, 5.94, 41.27], [-1.07, 2.78, 40.96], [-1.89, 0.71, 39.73], [-5.14, 2.86, 39.38], [-1.06, 2.68, 38.92], [-0.98, 6.13, 38.66], [-2.96, 2.45, 38.05], [-0.13, 1.19, 37.84], [-0.7, 6.04, 36.65], [-1.17, 3.09, 36.18], [-0.07, 0.98, 35.82], [-3.19, 2.59, 35.91], [-2.07, 0.86, 35.43], [-4.99, 2.95, 34.8]], "largest_force_eV_per_A": 0.044}, "run_times": ["structure search with the learned potential PET-MAD and D3 (144 atoms): 308 s on 16 vCPUs (AMD EPYC).", "r²SCAN+rVV10 potentials and edges of a bulk crystal in our DFT code, 2 runs (5 to 6 atoms): 4 to 5 s each on 16 vCPUs (AMD EPYC).", "HSE06 band edges of a bulk crystal in our DFT code, 2 runs (5 to 6 atoms): 7 to 10 s each on 16 vCPUs (AMD EPYC, Intel Xeon).", "r²SCAN+rVV10 relaxation of a slab in our DFT code, 3 runs (60 to 144 atoms): 38 to 1,524 s each on 16 vCPUs (AMD EPYC, Intel Xeon).", "r²SCAN+rVV10 single point of a slab in our DFT code, 3 runs (60 to 144 atoms): 60 to 274 s each on 16 vCPUs (AMD EPYC, Intel Xeon)."]}